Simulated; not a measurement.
{"material": "amorphous As₂₁Se₇₉", "family": "chalcogenide glasses", "design": {"Ge": 0, "As": 21, "Sb": 0, "Si": 0, "Ga": 0, "chalcogens": {"Se": 100}}, "nominal_atomic_percent": {"As": 21, "Se": 79.0}, "method": "One small cell of this glass, which a learned potential quenched from the melt. r²SCAN-D3 in the DFT code relaxed the atoms without spin, in a cell whose volume the potential had set, and HSE06 was run on the result. A gap lies between a cell's highest filled and lowest empty levels at Γ. The gap without tail states leaves about four orbitals per hundred atoms out of each band. The formation energy is from the elements' crystals, with no correction. The quench is many orders of magnitude faster than any real melt's, and the glass has no hydrogen or pores, so a deposited film may be denser or lighter. This composition may crystallise or unmix when it is really melted. In tests r²SCAN-D3 lowered the potential's resting cells by 20 to 75 meV/atom, so the potential's structures are approximate.", "check_against_measurements": "None of these values has been checked against measurements.", "atoms_in_the_cell": {"As": 18, "Se": 65}, "shows_crystalline_order": false, "formation_energy_ev_per_atom": 0.032, "r2scan_gap_ev": 0.606, "r2scan_gap_without_tail_states_ev": 1.663, "hse06_gap_ev": 1.043, "hse06_gap_without_tail_states_ev": 2.223, "relaxation": {"converged": true, "steps": 30, "energy_change_ev": -5.108, "largest_force_left_ev_per_angstrom": 0.049}, "structure_from_the_learned_potential": {"cubic_cell_side_angstrom": 13.711, "positions_angstrom": {"As": [[3.626, 2.37, 9.864], [5.816, 1.723, 7.158], [7.219, 1.861, 10.557], [11.148, 3.865, 8.887], [3.602, 5.45, 8.176], [8.077, 3.602, 5.402], [0.525, 6.441, 2.703], [11.236, 12.817, 3.736], [0.699, 10.924, 12.15], [4.569, 12.311, 3.171], [12.227, 8.11, 0.699], [9.139, 10.18, 2.595], [10.879, 10.18, 5.708], [5.537, 9.323, 2.105], [3.772, 10.33, 7.094], [4.603, 2.331, 1.975], [8.803, 8.541, 8.813], [1.936, 0.13, 12.977]], "Se": [[3.674, 3.242, 13.612], [10.861, 7.51, 8.035], [5.115, 0.742, 10.851], [7.137, 3.343, 12.487], [6.247, 13.344, 5.999], [6.025, 6.058, 1.088], [13.395, 7.313, 12.428], [9.863, 1.453, 0.701], [2.615, 12.173, 11.368], [3.457, 1.452, 7.618], [3.663, 8.071, 3.054], [9.012, 1.979, 3.832], [9.384, 12.014, 5.104], [1.436, 3.446, 0.558], [13.432, 6.591, 4.995], [10.403, 1.09, 12.142], [3.889, 8.555, 11.887], [1.557, 7.762, 5.856], [11.436, 6.678, 11.279], [4.932, 7.478, 8.308], [7.735, 4.641, 1.902], [5.72, 3.078, 5.17], [2.403, 11.143, 3.955], [0.161, 1.16, 11.611], [3.361, 6.264, 11.815], [13.624, 1.407, 7.81], [10.931, 11.515, 1.703], [9.151, 10.249, 12.715], [6.063, 10.439, 4.153], [6.231, 8.326, 11.783], [1.999, 6.04, 9.93], [10.45, 8.632, 3.891], [6.957, 10.554, 11.89], [12.723, 12.041, 10.785], [0.383, 3.436, 12.155], [2.102, 9.955, 8.8], [7.781, 8.931, 6.643], [4.357, 11.147, 1.074], [12.812, 11.384, 4.856], [8.464, 13.666, 11.433], [4.937, 11.444, 8.893], [8.865, 8.651, 0.679], [6.374, 7.032, 6.515], [5.224, 4.138, 9.398], [13.137, 3.682, 7.51], [9.961, 5.409, 7.448], [6.284, 1.024, 0.78], [8.29, 5.107, 11.402], [0.402, 8.911, 7.572], [11.172, 2.908, 3.737], [12.084, 5.93, 1.721], [0.505, 12.289, 0.42], [9.921, 2.01, 7.951], [4.464, 5.867, 2.83], [2.999, 0.68, 2.451], [9.747, 10.776, 8.978], [11.891, 2.219, 1.597], [10.239, 5.255, 12.723], [0.434, 8.759, 2.014], [6.961, 12.154, 7.91], [11.906, 10.098, 9.661], [2.57, 12.179, 6.031], [6.978, 13.436, 2.56], [11.546, 0.33, 8.138], [8.132, 5.591, 4.001]]}}, "structure_relaxed_by_dft": {"cubic_cell_side_angstrom": 13.711, "positions_angstrom": {"As": [[4.1, 2.853, 9.989], [5.752, 2.079, 6.975], [7.692, 2.043, 10.356], [11.038, 4.096, 8.936], [3.958, 5.455, 7.907], [7.892, 4.012, 5.308], [0.824, 6.303, 2.847], [11.206, 12.655, 3.735], [0.237, 10.882, 12.632], [4.383, 12.137, 3.057], [12.596, 7.911, 0.619], [9.054, 9.929, 2.774], [10.525, 10.338, 6.029], [5.268, 9.032, 2.561], [3.291, 10.715, 7.331], [5.049, 1.835, 1.522], [9.219, 8.094, 9.127], [2.187, 13.645, 12.912]], "Se": [[3.701, 3.237, 0.034], [11.224, 7.652, 7.82], [5.554, 1.057, 10.771], [7.512, 3.546, 12.276], [5.714, 0.023, 5.729], [5.87, 6.091, 0.885], [0.076, 6.967, 12.408], [9.933, 2.573, 0.266], [2.389, 11.51, 11.686], [3.479, 2.06, 7.776], [3.811, 7.455, 3.677], [8.647, 2.076, 4.066], [9.225, 12.156, 5.069], [1.402, 2.617, 0.37], [13.252, 6.395, 4.882], [10.7, 1.606, 11.978], [3.888, 8.367, 12.111], [1.01, 6.629, 6.686], [11.947, 6.761, 10.973], [4.668, 7.733, 7.909], [7.465, 4.631, 1.775], [5.549, 3.526, 5.051], [2.116, 11.59, 4.06], [1.344, 0.949, 10.885], [3.712, 6.085, 11.697], [13.446, 1.696, 7.277], [10.805, 11.304, 1.777], [9.173, 9.154, 12.902], [5.58, 10.38, 4.502], [5.847, 9.167, 11.019], [2.393, 5.921, 9.763], [10.135, 8.568, 4.424], [7.119, 10.278, 12.636], [12.409, 12.083, 11.221], [0.572, 2.966, 11.936], [1.444, 9.937, 8.696], [7.803, 9.261, 7.56], [3.896, 10.647, 1.27], [12.582, 11.241, 5.132], [8.947, 0.201, 11.356], [4.373, 12.166, 8.919], [9.082, 8.026, 1.241], [6.532, 7.64, 6.441], [5.752, 4.484, 9.21], [13.417, 3.535, 8.753], [10.485, 5.556, 7.069], [5.976, 0.011, 0.196], [8.559, 5.522, 11.633], [0.598, 9.017, 6.719], [10.915, 2.816, 3.711], [12.334, 5.875, 1.899], [0.17, 12.838, 0.322], [10.069, 2.315, 7.581], [3.855, 5.695, 2.004], [3.243, 0.618, 2.493], [9.632, 10.383, 9.829], [11.502, 1.596, 1.856], [10.785, 5.248, 12.489], [0.894, 8.488, 1.825], [6.297, 12.423, 7.579], [11.937, 10.748, 9.353], [2.191, 12.545, 6.136], [6.672, 12.932, 2.248], [11.581, 0.605, 8.122], [8.205, 5.769, 3.694]]}}, "run_times": ["a learned potential's quench at 0.5 K/ps in LAMMPS, 4 melts to a run, 4 runs (400 atoms): 4,523 to 4,717 s each on 4 vCPUs (AMD EPYC).", "a learned potential's quench of 6 small cells in LAMMPS (78 atoms): 304 s on 4 vCPUs (Intel Xeon).", "r²SCAN-D3 relaxation, 6 runs (77 to 83 atoms): 181 to 950 s each on 16 vCPUs (AMD EPYC, Intel Xeon).", "r²SCAN-D3 single point, 6 runs (77 to 83 atoms): 9 to 24 s each on 16 vCPUs (AMD EPYC, Intel Xeon).", "HSE06 single point, 6 runs (77 to 83 atoms): 30 to 49 s each on 16 vCPUs (AMD EPYC, Intel Xeon)."]}